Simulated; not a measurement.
{"property": "local vibrational modes of a defect", "host": "diamond", "formula": "C", "defect": "B on a site of C paired with an interstitial H", "symbol": "B_C–H_i", "charge": "0", "space_group_of_the_host": "Fd-3m", "series": ["Local modes of an interstitial H paired with another defect, in diamond", "Local modes of B_C–H_i in diamond, by charge", "Local modes of B_C–H_i(0) across hosts"], "method": "Every value is calculated by DFT, and not measured, in the plane-wave PAW program VASP 6.6.1, and is in the meta-GGA r²SCAN unless it's under another method's name. The cell has 96 sites, on the lattice of r²SCAN in our DFT code, with one mean-value k-point, a cutoff of 500 eV and the PAW files B_GW, C_GW_new and H_GW. Each run began with a rough one in PBEsol. The form and spin that it starts from were the lowest at this charge in HSE06, in a search of many sites, shapes and spins in our DFT code, on an earlier build, in which this charge is stable for some Fermi levels. That leaves out states whose carrier spreads into the host's bands. Such a search misses a lower form in about 4% of cases. r²SCAN relaxed that start, and moved each light atom (H#1 and B#2) by ±0.02 Å along three axes. The other force constants began as the perfect supercell's in r²SCAN, with guessed springs for new bonds. Those that a local mode needs were then calculated, by further moves along it, until at least 95% of it lay along calculated moves. That analysis is by our own code. To compare methods, the screened hybrid HSE06 and the GGAs PBEsol and RPBE were each set to relax the defect in that cell, and to move it there along the highest of those modes, up to three (only the highest of a degenerate set), allowing for a small change in their shape. All keep that one lattice. Each method's own would change its values. There is no dispersion term, spin–orbit coupling, temperature or zero-point expansion of the lattice.", "lab_check": "For modes of H, r²SCAN passed a check against 43 measured lines, mostly stretches, in Si, Ge, III–V and II–VI compounds and oxides. Taking the anharmonic fundamental where one is given, it was 3.3% off on average and 12% at worst, and its changes between defects in one host were 15% off, with the right sign in all 61 that were over 3%. Ten of those stretches have only a harmonic value, which was 5% too high on average. With the same anharmonic shifts, HSE06 was about 4% off (mostly too high), PBEsol 6% (mostly too low) and RPBE 3%. For modes of heavier atoms, r²SCAN passed a check against 45 measured lines in semiconductors, with none in an oxide. It found no mode for one. Its harmonic values of the rest were 2.0% off on average and 9% at worst, and its changes between defects in one host were 8% off, with the right sign in 269 of the 270 that were over 3%. HSE06 was about 2% off, and PBEsol and RPBE 3 to 4% too low. Over both H and heavier atoms, 45 isotope shifts were 4.6% off. Most of the measured lines were read in abstracts, reviews and tables, and no mode in a gap of the host's bands was among them.", "known_error": "In 95 defects in oxides, nitrides and other crystals with wide gaps, a cell of about twice this size changed local modes by 0.5% on average and 2.6% at most, but for one that relaxed otherwise. A 2×2×2 k-mesh changed those of about 120 defects by 0.2% on average and 3% at most. Harder PAW files at 950 eV changed 115 defects' modes by 0.5% on average and 7% at most. Moving every atom changed three defects' by at most 0.2%. A mode near a band's edge can count as local in one cell and not in another, and one can be missed if it's weakly localised, above all in a gap, or if it lies mostly on a displaced neighbour. Under 1,000 cm⁻¹ HSE06's values, which come from its forces, are now and then rough. ", "definitions": "A local mode here lies outside the perfect crystal's phonon bands (over 1% above their top, or in a gap and 2.5% clear of them), and has at least 30% of its kinetic energy on the light atoms and their neighbours. The defect's other atoms may have modes of their own, which are given apart, and only where they were calculated and lie over 2% above the bands. The point group is that of the atoms within about 3 Å of the defect, to 0.05 Å. Modes that it makes degenerate are given as one, at their mean, since the cell's shape and its k-points can split them, and can lower the point group too. Wavenumbers are harmonic unless they're called anharmonic, and are for each element's commonest isotope. Whether a mode shows in infrared absorption or Raman scattering isn't calculated. A light atom's force constants and own wavenumbers are with every other atom held, along its three principal axes, and aren't lines of a spectrum. Its quartiles are those of the wavenumbers among which its kinetic energy along that axis is shared once all atoms move. Inside the host's bands these are rough, since they rest mostly on the perfect crystal's force constants, and are no sharp lines. A small v is a vacancy.", "structure_in_r²SCAN": {"shape": "One H lies between the sites, with 1 C at 1.13 Å and 1 B at 1.19 Å. One B lies on a 4-fold site of C, with 1 H at 1.19 Å and 4 C at 1.53 to 1.88 Å. Those two atoms are 1.19 Å apart.", "point_group": "C1, but within 0.15 Å of Cs", "atoms_Å": {"H#1": "0.000 0.000 0.000", "B#2": "0.242 -0.280 1.135", "C#3": "-0.816 0.776 0.001", "C#4": "-0.770 -1.119 1.914", "C#5": "1.082 0.730 1.918", "C#6": "1.095 -1.138 0.083"}, "largest_force_left_eV/Å": 0.007}, "electrons_in_r²SCAN": {"net_spin_μB": 0, "least_gap_within_one_spin_at_the_k_point_eV": 5.2, "energies_of_other_net_spins_above_it_unrelaxed_eV": {"2 μB": 5.15}}, "top_of_the_host's_phonon_bands_in_r²SCAN": "1349 cm⁻¹, from the force constants of a perfect cell of 216 sites.", "local_modes": [{"r²SCAN_wavenumber_cm⁻¹": 2799, "degeneracy": 1, "lies": "107% above the host's phonon bands", "motion": "H#1 moves to and fro between C#3 and B#2, lengthening one distance as it shortens the other: an asymmetric stretch.", "shares_of_its_kinetic_energy": {"H#1": 0.94, "B#2": 0.03}, "moves_for_a_longest_of_1": {"H#1": "-0.48 0.48 -0.74", "B#2": "0.00 0.00 0.06"}, "changes_of_bonds_with_those_moves": {"H#1–C#3": -0.71, "H#1–B#2": 0.96}, "direction_of_H#1's_move": "12° from a ⟨111⟩ direction", "isotopes_in_r²SCAN": [{"change": "D in place of H at H#1", "wavenumber_cm⁻¹": 2044, "shift_cm⁻¹": -754.9, "ratio_of_H's_to_D's": 1.369}, {"change": "¹⁰B in place of ¹¹B at B#2", "wavenumber_cm⁻¹": 2804, "shift_cm⁻¹": 4.8}], "by_method_cm⁻¹": {"r²SCAN": 2799, "HSE06": 2775, "PBEsol": 2580, "RPBE": 2628}, "methods'_range_as_%_of_their_mean": 8.1}, {"r²SCAN_wavenumber_cm⁻¹": 2220, "degeneracy": 1, "lies": "65% above the host's phonon bands", "shares_of_its_kinetic_energy": {"H#1": 0.83, "C#3": 0.1, "B#2": 0.06}, "moves_for_a_longest_of_1": {"H#1": "0.54 -0.49 -0.68", "B#2": "0.03 -0.04 0.06", "C#3": "-0.07 0.07 -0.01"}, "changes_of_bonds_with_those_moves": {"H#1–C#3": 0.83, "H#1–B#2": 0.5, "B#2–C#3": 0.16}, "direction_of_H#1's_move": "8° from a ⟨111⟩ direction", "isotopes_in_r²SCAN": [{"change": "D in place of H at H#1", "wavenumber_cm⁻¹": 1711, "shift_cm⁻¹": -509.2, "ratio_of_H's_to_D's": 1.298}, {"change": "¹⁰B in place of ¹¹B at B#2", "wavenumber_cm⁻¹": 2227, "shift_cm⁻¹": 6.4}, {"change": "¹³C in place of ¹²C at C#3", "wavenumber_cm⁻¹": 2211, "shift_cm⁻¹": -8.9}], "by_method_cm⁻¹": {"r²SCAN": 2220, "HSE06": 2219, "PBEsol": 1868, "RPBE": 2069}, "methods'_range_as_%_of_their_mean": 16.8}, {"r²SCAN_wavenumber_cm⁻¹": 1400, "degeneracy": 1, "lies": "4% above the host's phonon bands", "shares_of_its_kinetic_energy": {"B#2": 0.36, "C#5": 0.22, "C#4": 0.22}, "moves_for_a_longest_of_1": {"H#1": "-0.29 -0.32 0.00", "B#2": "-0.71 -0.70 -0.01", "C#3": "0.04 0.03 0.01", "C#4": "0.56 0.41 -0.27", "C#5": "0.42 0.53 0.32", "C#6": "0.09 0.08 0.01"}, "changes_of_bonds_with_those_moves": {"B#2–C#4": -1.59, "B#2–C#5": 1.61}, "direction_of_B#2's_move": "0° from a ⟨110⟩ direction", "isotopes_in_r²SCAN": [{"change": "¹⁰B in place of ¹¹B at B#2", "wavenumber_cm⁻¹": 1427, "shift_cm⁻¹": 26.8}], "by_method_cm⁻¹": {"r²SCAN": 1400, "HSE06": 1410, "PBEsol": 1365, "RPBE": 1380}, "methods'_range_as_%_of_their_mean": 3.3}], "light_atoms_in_r²SCAN": [{"atom": "H#1", "neighbours_Å": {"C#3": 1.126, "B#2": 1.194}, "angle_between_them_°": 108, "principal_axes": [{"axis": "0.47 -0.47 0.75", "force_constant_eV/Å²": 27.5, "own_wavenumber_cm⁻¹": 2726, "quartiles_cm⁻¹": [2800, 2800, 2800]}, {"axis": "-0.56 0.50 0.66", "force_constant_eV/Å²": 15.5, "own_wavenumber_cm⁻¹": 2046, "quartiles_cm⁻¹": [2220, 2220, 2220]}, {"axis": "0.68 0.73 0.03", "force_constant_eV/Å²": 1.71, "own_wavenumber_cm⁻¹": 679, "quartiles_cm⁻¹": [410, 590, 760]}], "harmonic_zero_point_energy_saved_by_D_meV": 95}, {"atom": "B#2", "neighbours_Å": {"H#1": 1.194, "C#4": 1.528, "C#5": 1.53, "C#6": 1.603, "C#3": 1.876}, "principal_axes": [{"axis": "-0.27 -0.07 0.96", "force_constant_eV/Å²": 50.1, "own_wavenumber_cm⁻¹": 1113, "quartiles_cm⁻¹": [700, 950, 1210]}, {"axis": "0.66 0.71 0.24", "force_constant_eV/Å²": 48.5, "own_wavenumber_cm⁻¹": 1094, "quartiles_cm⁻¹": [720, 1120, 1400]}, {"axis": "-0.70 0.70 -0.15", "force_constant_eV/Å²": 22.3, "own_wavenumber_cm⁻¹": 741, "quartiles_cm⁻¹": [400, 520, 740]}]}], "bonds_by_method_Å": {"H#1–C#3": {"r²SCAN": 1.126, "HSE06": 1.133, "PBEsol": 1.204, "RPBE": 1.166}, "B#2–H#1": {"r²SCAN": 1.194, "HSE06": 1.196, "PBEsol": 1.199, "RPBE": 1.195}}, "host_crystal": {"primitive_cell_Å": ["0.0000 1.7799 -1.7799", "-1.7799 -1.7799 0.0000", "0.0000 1.7799 1.7799"], "supercell_matrices": {"96 sites": [[2, 4, 4], [0, 4, 1], [-2, 0, 3]]}}, "run_times": ["r²SCAN relaxation, force constants and local modes, in VASP, in the small cell (97 atoms): 757 s on 16 vCPUs (AMD EPYC).", "HSE06 relaxation and displacements, in VASP, in the small cell (97 atoms): 1,315 s on 16 vCPUs (AMD EPYC).", "PBEsol relaxation and displacements, in VASP, in the small cell (97 atoms): 213 s on 16 vCPUs (AMD EPYC).", "RPBE relaxation and displacements, in VASP, in the small cell (97 atoms): 243 s on 16 vCPUs (Intel Xeon).", "r²SCAN single point at another spin, in VASP, in the small cell (97 atoms): 78 s on 16 vCPUs (AMD EPYC)."]}